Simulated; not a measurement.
{"formula": "FrLi5(BO3)2", "space_group": "C2/c", "property": "effective masses", "method": {"name": "r²SCAN without spin–orbit coupling or phonons, as the bare bands' conductivity masses, averaged over each edge's carriers at 300 K", "program": "The DFT code and BoltzTraP2 26.3.1"}, "notes": ["A carrier's mass is the harmonic mean over directions.", "The distance to the next band is the least at one k-point, among the states within 0.1 eV of the edge.", "Values are capped at 50 mₑ. A heavier mass is only rough, and the interpolation's noise can make it far too light.", "The remaining notes are on the crystal's structure and ground state.", "Nearly all the compounds of Fr from which the hull is built are copies of like elements' compounds, so a missing competing phase is likelier than usual.", "The gap in r²SCAN is typically 20 to 30% too narrow, by our tests."], "caution": "Some of these results are doubtful; see the notes after them.", "structure": {"cell": {"a": 11.862, "b": 9.326, "c": 8.246, "beta": 133.43}, "sites": [["Fr", "4e", 0, 0.3038, 0.25], ["Li", "4a", 0, 0, 0], ["Li", "8f", 0.1015, 0.3666, 0.7319], ["Li", "8f", 0.1125, 0.1808, 0.9576], ["B", "8f", 0.2404, 0.0719, 0.8124], ["O", "8f", 0.108, 0.1525, 0.7174], ["O", "8f", 0.1179, 0.3864, 0.9893], ["O", "8f", 0.2207, 0.0492, 0.1984]], "relaxed_in": "r²SCAN", "starting_structure": "a guess, made by putting other elements into another crystal's structure, with its cell estimated from like compounds, by learned potentials and a fit to DFT's volumes"}, "values": {"electron_mass_mₑ": 0.51, "electron_masses_by_direction_mₑ": {"at 7° from the normal to the bc plane": 0.39, "at 7° from c": 0.58, "along b": 0.61}, "electron_density_of_states_mass_mₑ": 0.51, "effective_density_of_conduction_states_at_300_K_per_cm3": 9.1e+18, "conduction_bottom_at": "Γ", "distance_to_the_next_conduction_band_eV": 1.79, "hole_mass_mₑ": 5.0, "hole_masses_by_direction_mₑ": {"at 3° from the normal to the ab plane": 2.6, "along b": 4.9, "at 3° from a": "over 50"}, "hole_density_of_states_mass_mₑ": 9.6, "effective_density_of_valence_states_at_300_K_per_cm3": 7.4e+20, "valence_top_at": "Γ", "distance_to_the_next_valence_band_eV": 0.0}, "ground_state": {"method": "r²SCAN", "program": "dft", "energy_above_hull_meV_per_atom": 0, "magnetic_order": "none"}, "notes_on_the_results": {"notes": ["Holes, whose edge lies at Γ: 2.57 mₑ at 3° from the normal to the ab plane, 4.87 along b and 95 at 3° from a, with a harmonic mean of 4.96. Their density-of-states mass, with all bands and valleys, is 9.56 mₑ. At the edge's own wavevector, the next band lies 0.05 eV lower. Among the states within 0.1 eV of the edge, that vertical distance falls to zero."], "on_the_method": {"known_error": "We have no test on bands as narrow as its holes', whose masses depend strongly on the functional, and whose real carriers often hop as small polarons, while in our tests the electrons' masses of 12 semiconductors were 8% off HSE06's."}}, "run_times": {"this_property": ["r²SCAN single point with band energies, 5 runs (28 atoms, 3×3×3 k-mesh): from 12 s (bands at 55 k-points) to 62 s (bands at 320 k-points) on 16 vCPUs, summing to 2.9 min.", "BoltzTraP2, band interpolation and Boltzmann transport (28 atoms, 5 bands, 579 irreducible k-points): 5 s on 4 vCPUs (AMD EPYC).", "Together these used 46 vCPU-minutes."]}}